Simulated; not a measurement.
{"series": "Wet etching by H₃O⁺ (hydrolysis), with 3 further water molecules: Si(OH)₃ bound to a glass's dopant through O", "what_changes": "the group that leaves", "about": "These values are gathered from the members' own records, and the series may have further members that aren't given here. A pair of members is compared in the methods that have both. The methods disagree on it if two put it in opposite orders, each by more than any stated margin, and it's otherwise too close to tell if one is within that margin. Signs are counted likewise. A percentage is null where the mean size is within the margin. Agreement between methods doesn't show that they're right.", "quantities": [{"quantity": "the free-energy barrier at 25 °C, in kJ/mol, as the largest rise from the separate reactants, their complex or an intermediate", "methods_and_checks": ["Each cluster is a free molecule, whose name gives the bond that breaks after a dash, or as atoms 1 and 2 of its SMILES, and one step's rate isn't a film's etch rate. The functionals' values are def2-TZVPD single points by PySCF 2.15.1, in SMD water unless another continuum is named, on B3LYP-D4's structures, which a learned potential proposed, and with B3LYP-D4's vibrations. Any CCSD(T) is Psi4 1.11's DLPNO, with MP2's correction to the basis limit and ωB97M-V's solvation. The separate reactants are the cluster alone, and the etchant with its waters, each at 1 mol/L but for water, which is pure. Every method's barrier is along the path whose top is the lowest found by ωB97M-V, though it may start from a minimum beside that path, and every method's highest free energy is on that same path, which needn't be the lowest by the other methods. These calculations missed their check against measurements. ωB97M-V's barriers are 13 kJ/mol (17%) off on average for molecules in water, and order 49 of 53 clearly different pairs rightly, but its differences are about as far off as the measured ones are large. Against films' etch rates it's 27 kJ/mol (30%) off for Si, Ge and their compounds, and 44 (54%) too low for metals' oxides. It orders only 24 of 35 clear pairs of films rightly, and wrongly makes nitride faster than silica in dilute HF, and Ge slower than Si in H₂O₂.", {"for": ["Si(OH)₃–OSi(OH)₃", "Si(OH)₃–OB(OH)₂", "Si(OH)₃–OPO(OH)₂", "Si(OH)₃–OAs(OH)₂", "Si(OH)₃–OGe(OH)₃", "Si(OH)₃–OSO₂OH"], "about": "H₃O⁺ has to stay beside the bond, and one of its own few waters attacks, so its barrier is probably higher than in a bath. "}, "Water's own path also runs in such a bath, so a barrier above water's doesn't mean that this etchant slows the step."], "members": [{"member": "Si(OH)₃–OSi(OH)₃", "note": "Associative.", "PBE0-D3(BJ)": 89.9, "r²SCAN-D4": 83.6, "LC-ωPBE-D3(BJ)": 90.8, "CCSD(T)": 94.7, "ωB97M-V in C-PCM": 87.2}, {"member": "Si(OH)₃–OB(OH)₂", "note": "Associative.", "PBE0-D3(BJ)": 83.6, "r²SCAN-D4": 76.7, "LC-ωPBE-D3(BJ)": 85.7, "ωB97M-V in C-PCM": 83.2}, {"member": "Si(OH)₃–OB(OH)₃⁻", "note": "Associative.", "ωB97M-V": 64.6, "PBE0-D3(BJ)": 65.2, "r²SCAN-D4": 62.0, "LC-ωPBE-D3(BJ)": 60.9, "ωB97M-V in C-PCM": 67.0}, {"member": "Si(OH)₃–OPO(OH)₂", "note": "Associative.", "PBE0-D3(BJ)": 52.8, "r²SCAN-D4": 46.6, "LC-ωPBE-D3(BJ)": 57.0, "CCSD(T)": 65.2, "ωB97M-V in C-PCM": 62.6}, {"member": "Si(OH)₃–OAs(OH)₂", "note": "Associative.", "PBE0-D3(BJ)": 75.5, "r²SCAN-D4": 72.4, "LC-ωPBE-D3(BJ)": 79.0, "ωB97M-V in C-PCM": 76.5}, {"member": "Si(OH)₃–OGe(OH)₃", "note": "Associative.", "PBE0-D3(BJ)": 85.5, "r²SCAN-D4": 79.5, "LC-ωPBE-D3(BJ)": 88.0, "ωB97M-V in C-PCM": 92.3}, {"member": "Si(OH)₃–OSO₂OH", "note": "Associative.", "PBE0-D3(BJ)": 32.8, "r²SCAN-D4": 28.1, "LC-ωPBE-D3(BJ)": 33.2, "ωB97M-V in C-PCM": 49.3}]}, {"quantity": "the path's highest free energy above the separate reactants at 25 °C, in kJ/mol", "methods_and_checks": ["Each cluster is a free molecule, whose name gives the bond that breaks after a dash, or as atoms 1 and 2 of its SMILES, and one step's rate isn't a film's etch rate. The functionals' values are def2-TZVPD single points by PySCF 2.15.1, in SMD water unless another continuum is named, on B3LYP-D4's structures, which a learned potential proposed, and with B3LYP-D4's vibrations. Any CCSD(T) is Psi4 1.11's DLPNO, with MP2's correction to the basis limit and ωB97M-V's solvation. The separate reactants are the cluster alone, and the etchant with its waters, each at 1 mol/L but for water, which is pure. Every method's barrier is along the path whose top is the lowest found by ωB97M-V, though it may start from a minimum beside that path, and every method's highest free energy is on that same path, which needn't be the lowest by the other methods. These calculations missed their check against measurements. ωB97M-V's barriers are 13 kJ/mol (17%) off on average for molecules in water, and order 49 of 53 clearly different pairs rightly, but its differences are about as far off as the measured ones are large. Against films' etch rates it's 27 kJ/mol (30%) off for Si, Ge and their compounds, and 44 (54%) too low for metals' oxides. It orders only 24 of 35 clear pairs of films rightly, and wrongly makes nitride faster than silica in dilute HF, and Ge slower than Si in H₂O₂.", {"for": ["Si(OH)₃–OSi(OH)₃", "Si(OH)₃–OB(OH)₂", "Si(OH)₃–OPO(OH)₂", "Si(OH)₃–OAs(OH)₂", "Si(OH)₃–OGe(OH)₃", "Si(OH)₃–OSO₂OH"], "about": "H₃O⁺ has to stay beside the bond, and one of its own few waters attacks, so its barrier is probably higher than in a bath. "}, "Water's own path also runs in such a bath, so a barrier above water's doesn't mean that this etchant slows the step."], "members": [{"member": "Si(OH)₃–OSi(OH)₃", "PBE0-D3(BJ)": 89.9, "r²SCAN-D4": 83.6, "LC-ωPBE-D3(BJ)": 90.8, "CCSD(T)": 94.7, "ωB97M-V in C-PCM": 87.2}, {"member": "Si(OH)₃–OB(OH)₂", "PBE0-D3(BJ)": 83.6, "r²SCAN-D4": 76.7, "LC-ωPBE-D3(BJ)": 85.7, "ωB97M-V in C-PCM": 83.2}, {"member": "Si(OH)₃–OB(OH)₃⁻", "ωB97M-V": 45.3, "PBE0-D3(BJ)": 40.8, "r²SCAN-D4": 35.9, "LC-ωPBE-D3(BJ)": 46.3, "ωB97M-V in C-PCM": 25.3}, {"member": "Si(OH)₃–OPO(OH)₂", "PBE0-D3(BJ)": 51.2, "r²SCAN-D4": 46.3, "LC-ωPBE-D3(BJ)": 57.0, "CCSD(T)": 65.2, "ωB97M-V in C-PCM": 62.6}, {"member": "Si(OH)₃–OAs(OH)₂", "PBE0-D3(BJ)": 75.5, "r²SCAN-D4": 72.4, "LC-ωPBE-D3(BJ)": 79.0, "ωB97M-V in C-PCM": 76.5}, {"member": "Si(OH)₃–OGe(OH)₃", "PBE0-D3(BJ)": 85.5, "r²SCAN-D4": 79.5, "LC-ωPBE-D3(BJ)": 88.0, "ωB97M-V in C-PCM": 92.3}, {"member": "Si(OH)₃–OSO₂OH", "PBE0-D3(BJ)": 28.5, "r²SCAN-D4": 26.2, "LC-ωPBE-D3(BJ)": 33.2, "ωB97M-V in C-PCM": 49.3}]}]}